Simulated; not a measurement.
{"formula": "Fr4TeSe", "space_group": "P4/mmm", "property": "effective masses", "method": {"name": "r²SCAN+rVV10 without spin–orbit coupling or phonons, as the bare bands' conductivity masses, averaged over each edge's carriers at 300 K", "program": "The DFT code and BoltzTraP2 26.3.1", "known_error": "In our tests against HSE06 with spin–orbit coupling, r²SCAN's mean masses were 8% off for the electrons of 12 semiconductors and 13% off for the holes of nine, which were mostly too light."}, "notes": ["A carrier's mass is the harmonic mean over directions.", "The distance to the next band is the least at one k-point, among the states within 0.1 eV of the edge.", "Spin–orbit coupling on its heavy atoms can change the masses markedly.", "The remaining notes are on the crystal's structure and ground state.", "Nearly all the compounds of Fr from which the hull is built are copies of like elements' compounds, so a missing competing phase is likelier than usual.", "The gap in r²SCAN+rVV10 is typically 20 to 30% too narrow, by our tests."], "caution": "Some of these results are doubtful; see the notes after them.", "structure": {"cell": {"a": 6.161, "c": 8.822}, "sites": [["Fr", "4i", 0, 0.5, 0.2629], ["Te", "1a", 0, 0, 0], ["Se", "1d", 0.5, 0.5, 0.5]], "relaxed_in": "r²SCAN+rVV10", "starting_structure": "a guess, made by putting other elements into another crystal's structure, with its cell estimated from like compounds, by learned potentials and a fit to DFT's volumes"}, "values": {"electron_mass_mₑ": 0.28, "electron_density_of_states_mass_mₑ": 0.28, "effective_density_of_conduction_states_at_300_K_per_cm3": 3.6e+18, "conduction_bottom_at": "Γ", "distance_to_the_next_conduction_band_eV": 0.93, "hole_mass_mₑ": 2.3, "hole_masses_by_direction_mₑ": {"in the ab plane": 2.0, "along c": 3.4}, "hole_density_of_states_mass_mₑ": 4.1, "effective_density_of_valence_states_at_300_K_per_cm3": 2.1e+20, "valence_top_at": "M", "distance_to_the_next_valence_band_eV": 0.0}, "ground_state": {"method": "r²SCAN+rVV10", "program": "dft", "energy_above_hull_meV_per_atom": 28, "magnetic_order": "none"}, "notes_on_the_results": {"notes": ["HSE06 puts the valence top at Γ, so the holes' masses may differ from these."]}, "run_times": {"this_property": ["r²SCAN+rVV10 single point with band energies, 2 runs (6 atoms, 36 k-points): 35 s (bands at 24 k-points) and 46 s (bands at 45 k-points) on 4 vCPUs (Intel Xeon).", "r²SCAN+rVV10 single point with band energies, 4 runs (6 atoms, 36 k-points): from 20 s (bands at 137 k-points) to 49 s (bands at 320 k-points) on 16 vCPUs (Intel Xeon), summing to 2.5 min.", "BoltzTraP2, band interpolation and Boltzmann transport (6 atoms, 7 bands, 420 irreducible k-points): 9 s on 4 vCPUs (AMD EPYC).", "Together these used 47 vCPU-minutes."]}}